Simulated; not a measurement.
{"formula": "Ca2TaN3", "space_group": "Cmce", "property": "band gap", "method": {"name": "HSE06, without phonons or spin–orbit coupling, but for the values that name the coupling", "program": "dft", "known_error": "In our tests on 150 semiconductors to which it gave 1 to 4 eV, HSE06 missed the measured gap by 0.3 eV on average, and was up to about 1 eV too narrow in ionic ones."}, "notes": ["The change that spin–orbit coupling makes to the gap is from HSE06 made self-consistent with it."], "caution": "The crystal's structure or ground state is in some doubt; see the notes after the results.", "structure": {"cell": {"a": 5.803, "b": 11.084, "c": 11.65}, "sites": [["Ca", "8f", 0, 0.0371, 0.1463], ["Ca", "8f", 0, 0.1274, 0.5794], ["Ta", "8f", 0, 0.2522, 0.3414], ["N", "8e", 0.25, 0.3197, 0.25], ["N", "8f", 0, 0.0793, 0.363], ["N", "8f", 0, 0.1578, 0.9794]], "relaxed_in": "r²SCAN", "starting_structure": "a guess, made by putting other elements into a known structure and scaling its cell"}, "values": {"band_gap_eV": 2.96, "gap_type": "direct", "valence_top_at": "Γ", "conduction_bottom_at": "Γ", "least_direct_gap_eV": 2.96, "band_gap_with_spin_orbit_eV": 2.96, "least_direct_gap_with_spin_orbit_eV": 2.96}, "ground_state": {"method": "r²SCAN", "program": "dft", "energy_above_hull_meV_per_atom": 108, "band_gap_eV": 2.41, "band_gap_with_spin_orbit_eV": 2.41, "magnetic_order": "none"}, "notes_on_the_results": {"notes": ["The remaining notes are on the crystal's structure and ground state.", "The crystal's relaxation moved far from the starting structure.", "The crystal lies 108 meV per atom above another structure of this formula, one built by analogy with a form of Mg₂TaN₃, in space group Cmc2_1."]}, "run_times": {"this_property": ["HSE06 single point with band energies (24 atoms, 24 k-points, bands at 5 k-points): 24 s on 16 vCPUs (AMD EPYC).", "HSE06 single point (24 atoms, 12 k-points): 13 s on 16 vCPUs (AMD EPYC).", "HSE06+SOC single point (24 atoms, 12 k-points): 68 s on 16 vCPUs (AMD EPYC).", "Together these used 28 vCPU-minutes."]}}